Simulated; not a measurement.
{"formula": "Cr2ZrO8", "space_group": "P-3m1", "property": "Bader charges", "method": {"name": "r²SCAN+rVV10, with Bader's analysis of the density", "program": "our DFT code", "known_error": "In our tests on over 100 crystals, our DFT code's and VASP's mean charges of an element differed by 0.01 e in the median, and by about 0.3 e at most, in perchlorates, where our DFT code's match a calculation with all the electrons."}, "notes": ["Sites are numbered by element in the order of the structure's list, and are given only where an element's atoms differ by 0.05 e or more.", "A Bader charge is not an oxidation state: in a salt it's usually smaller, and in an alloy it also counts how the atoms share the space.", "Our own script averages the atoms' charges, and gives any maximum of the density on a bond between two like atoms of a non-metal or metalloid to those atoms.", "The remaining notes are on the crystal's structure and ground state.", "The gap in r²SCAN+rVV10 is typically 20 to 30% too narrow, by our tests."], "structure": {"cell": {"a": 5.708, "c": 5.334}, "sites": [["Cr", "2d", "1/3", "2/3", 0.3172], ["Zr", "1a", 0, 0, 0], ["O", "2d", "1/3", "2/3", 0.6112], ["O", "6i", 0.1739, 0.8261, 0.2183]], "relaxed_in": "r²SCAN+rVV10", "starting_structure": "a guess, made by putting other elements into another crystal's structure, and relaxing or resizing it with learned potentials"}, "values": {"mean_charges_e": {"Cr": 2.24, "Zr": 2.77, "O": -0.91}, "charges_of_unlike_sites_e": {"O1": -0.67, "O2": -0.98}, "mean_basin_volumes_Å3": {"Cr": 7.0, "Zr": 10.2, "O": 15.8}}, "ground_state": {"method": "r²SCAN+rVV10", "program": "our DFT code", "energy_above_hull_meV_per_atom": 0, "magnetic_order": "none"}, "run_times": {"this_property": ["Our DFT code, r²SCAN+rVV10 single point with Bader charges (11 atoms, 336 k-points): 14 s on 4 vCPUs (AMD EPYC)."]}}